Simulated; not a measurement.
{"property": "local vibrational modes of a defect", "host": "4H-SiC", "formula": "SiC", "defect": "Mg on a site of Si paired with an interstitial O", "symbol": "Mg_Si–O_i", "charge": "+1", "space_group_of_the_host": "P6_3mc", "series": ["Local modes of an interstitial O paired with another defect, in 4H-SiC", "Local modes of Mg_Si–O_i in 4H-SiC, by charge", "Local modes of Mg_Si–O_i(+1) across hosts"], "method": "Every value is calculated by DFT, and not measured, in the plane-wave PAW program VASP 6.6.1, and is in the meta-GGA r²SCAN unless it's under another method's name. The cell has 96 sites, on the lattice of r²SCAN in our DFT code, with one mean-value k-point, a cutoff of 500 eV and the PAW files C_GW_new, Mg, O_GW_new and Si. Its charge has a uniform background, and its forces no correction for that. Each run began with a rough one in PBEsol, from neutral atoms, whose mismatch in charge can set off a BRMIX warning there. The form and spin that it starts from were the lowest at this charge in HSE06, in a search of many sites, shapes and spins in our DFT code, on an earlier build, in which this charge is stable for some Fermi levels. That leaves out states whose carrier spreads into the host's bands. Such a search misses a lower form in about 4% of cases. r²SCAN relaxed that start, and moved the light atom (O#1) by ±0.02 Å along three axes. The other force constants began as the perfect supercell's in r²SCAN, with guessed springs for new bonds. Those that a local mode needs were then calculated, by further moves along it, until at least 95% of it lay along calculated moves. That analysis is by our own code. To compare methods, the screened hybrid HSE06 and the GGAs PBEsol and RPBE were each set to relax the defect in that cell, and to move it there along the highest of those modes, up to three (only the highest of a degenerate set), allowing for a small change in their shape. All keep that one lattice. Each method's own would change its values. There is no dispersion term, spin–orbit coupling, temperature or zero-point expansion of the lattice.", "lab_check": "For modes of heavier atoms, r²SCAN passed a check against 45 measured lines in semiconductors, with none in an oxide. It found no mode for one. Its harmonic values of the rest were 2.0% off on average and 9% at worst, and its changes between defects in one host were 8% off, with the right sign in 269 of the 270 that were over 3%. HSE06 was about 2% off, and PBEsol and RPBE 3 to 4% too low. Over both H and heavier atoms, 45 isotope shifts were 4.6% off. Most of the measured lines were read in abstracts, reviews and tables, and no mode in a gap of the host's bands was among them.", "known_error": "In 95 defects in oxides, nitrides and other crystals with wide gaps, a cell of about twice this size changed local modes by 0.5% on average and 2.6% at most, but for one that relaxed otherwise. A 2×2×2 k-mesh changed those of about 120 defects by 0.2% on average and 3% at most. Harder PAW files at 950 eV changed 115 defects' modes by 0.5% on average and 7% at most. Moving every atom changed three defects' by at most 0.2%. A mode near a band's edge can count as local in one cell and not in another, and one can be missed if it's weakly localised, above all in a gap, or if it lies mostly on a displaced neighbour. Under 1,000 cm⁻¹ HSE06's values, which come from its forces, are now and then rough. ", "definitions": "A local mode here lies outside the perfect crystal's phonon bands (over 1% above their top, or in a gap and 2.5% clear of them), and has at least 30% of its kinetic energy on the light atoms and their neighbours. The defect's other atoms may have modes of their own, which are given apart, and only where they were calculated and lie over 2% above the bands. The point group is that of the atoms within about 3 Å of the defect, to 0.05 Å. Modes that it makes degenerate are given as one, at their mean, since the cell's shape and its k-points can split them, and can lower the point group too. Wavenumbers are harmonic unless they're called anharmonic, and are for each element's commonest isotope. Whether a mode shows in infrared absorption or Raman scattering isn't calculated. A light atom's force constants and own wavenumbers are with every other atom held, along its three principal axes, and aren't lines of a spectrum. Its quartiles are those of the wavenumbers among which its kinetic energy along that axis is shared once all atoms move. Inside the host's bands these are rough, since they rest mostly on the perfect crystal's force constants, and are no sharp lines. A small v is a vacancy.", "structure_in_r²SCAN": {"shape": "One O lies 0.80 Å from a 4-fold site of C, with 1 C at 1.33 Å, 1 Si at 1.68 Å and 1 Mg at 1.94 Å. One Mg lies on a 4-fold site of Si, with 1 O at 1.94 Å and 4 C at 2.04 to 2.41 Å. Those two atoms are 1.94 Å apart. Of the host's other atoms, these have drawn apart: Si–C from 1.90 to 2.64 Å.", "point_group": "Cs", "atoms_Å": {"O#1": "0.000 0.000 0.000", "C#2": "-0.005 -0.896 0.981", "Si#3": "-0.009 -0.434 -1.623", "Mg#4": "-0.008 1.496 1.241", "C#5": "-1.743 2.277 0.494", "C#6": "1.755 2.288 0.488"}, "largest_force_left_eV/Å": 0.008}, "electrons_in_r²SCAN": {"net_spin_μB": 1, "moments_in_the_atoms'_spheres_μB": {"C#2": -0.16, "C#5": 0.16, "C#6": 0.27}, "least_gap_within_one_spin_at_the_k_point_eV": 0.44, "energies_of_other_net_spins_above_it_unrelaxed_eV": {"3 μB": 0.49}}, "top_of_the_host's_phonon_bands_in_r²SCAN": "956 cm⁻¹, from the force constants of a perfect cell of 160 sites. Those lack the long-range field of the longest longitudinal optical waves, which may lie higher, or in a gap. Without that field a gap among the optical bands can also close, and a mode in it then isn't listed.", "local_modes": [{"r²SCAN_wavenumber_cm⁻¹": 1256, "degeneracy": 1, "lies": "31% above the host's phonon bands", "motion": "It mainly stretches C#2–O#1.", "shares_of_its_kinetic_energy": {"C#2": 0.57, "O#1": 0.4}, "moves_for_a_longest_of_1": {"O#1": "0.00 0.41 -0.60", "C#2": "-0.01 -0.69 0.72", "Mg#4": "0.00 0.05 0.03", "C#5": "0.03 -0.03 -0.03"}, "changes_of_bonds_with_those_moves": {"O#1–C#2": 1.72, "O#1–Si#3": -0.45, "O#1–Mg#4": 0.12}, "direction_of_O#1's_move": "35° from the c axis", "isotopes_in_r²SCAN": [{"change": "¹⁸O in place of ¹⁶O at O#1", "wavenumber_cm⁻¹": 1229, "shift_cm⁻¹": -27.5}, {"change": "¹³C in place of ¹²C at C#2", "wavenumber_cm⁻¹": 1229, "shift_cm⁻¹": -27.4}], "by_method_cm⁻¹": {"r²SCAN": 1256, "HSE06": 1361, "PBEsol": 1280, "RPBE": 1263}, "methods'_range_as_%_of_their_mean": 8.2}], "light_atoms_in_r²SCAN": [{"atom": "O#1", "neighbours_Å": {"C#2": 1.329, "Si#3": 1.679, "Mg#4": 1.944}, "principal_axes": [{"axis": "0.00 -0.40 0.92", "force_constant_eV/Å²": 48.0, "own_wavenumber_cm⁻¹": 904, "quartiles_cm⁻¹": [490, 790, 1260]}, {"axis": "0.01 0.92 0.40", "force_constant_eV/Å²": 20.9, "own_wavenumber_cm⁻¹": 596, "quartiles_cm⁻¹": [320, 570, 760]}, {"axis": "1.00 -0.01 0.00", "force_constant_eV/Å²": 4.65, "own_wavenumber_cm⁻¹": 281, "quartiles_cm⁻¹": [190, 200, 300]}]}], "bonds_by_method_Å": {"O#1–C#2": {"r²SCAN": 1.329, "HSE06": 1.302, "PBEsol": 1.325, "RPBE": 1.33}}, "host_crystal": {"primitive_cell_Å": ["3.0779 0.0000 0.0000", "-1.5390 2.6655 0.0000", "0.0000 0.0000 10.0772"], "supercell_matrices": {"96 sites": [[4, 2, 0], [-2, 2, 0], [1, 2, 1]]}}, "run_times": ["r²SCAN relaxation, force constants and local modes, in VASP, in the small cell (97 atoms): 1,860 s on 16 vCPUs (AMD EPYC).", "HSE06 relaxation and displacements, in VASP, in the small cell (97 atoms): 2,127 s on 32 vCPUs (Intel Xeon).", "PBEsol relaxation and displacements, in VASP, in the small cell (97 atoms): 332 s on 16 vCPUs (Intel Xeon).", "RPBE relaxation and displacements, in VASP, in the small cell (97 atoms): 697 s on 16 vCPUs (AMD EPYC).", "r²SCAN single point at another spin, in VASP, in the small cell (97 atoms): 125 s on 16 vCPUs (AMD EPYC)."]}